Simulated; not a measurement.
{"formula": "Pt3In5Sn", "space_group": "C2/c", "property": "plasma frequency and Fermi velocity", "method": {"name": "r²SCAN", "program": "The DFT code and BoltzTraP2 26.3.1", "known_error": "In our tests on 28 metals, its plasma frequencies missed the measured ones by 13% in the median and were mostly too high, most of all in the magnets Fe and FeSn, at 1.7 and 2.6 times the measured."}, "notes": ["BoltzTraP2 interpolated the bands from 9182 irreducible k-points. The sums over the Fermi surface are at 300 K, without spin–orbit coupling. The plasma frequency is Drude's, unscreened. All electrons are taken to have one mean free path λ, which isn't calculated. Correlations that make electrons heavier are left out."], "structure": {"cell": {"a": 14.341, "b": 6.413, "c": 9.035, "beta": 108.38}, "sites": [["Pt", "4a", 0, 0, 0], ["Pt", "8f", 0.164, 0.4941, 0.332], ["In", "4e", 0, 0.7476, 0.25], ["In", "8f", 0.1683, 0.2465, 0.0813], ["In", "8f", 0.1679, 0.2501, 0.5868], ["Sn", "4e", 0, 0.2452, 0.25]], "relaxed_in": "r²SCAN", "starting_structure": "a guess, made by putting other elements into another crystal's structure, and relaxing or resizing it with learned potentials"}, "values": {"plasma_frequency_eV": 6.24, "rms_fermi_velocity_1e5_m_per_s": 9.62, "resistivity_times_mean_free_path_1e-16_ohm_m2": 12.8, "lowest_plasma_frequency_eV": 6.06, "highest_plasma_frequency_eV": 6.34, "resistivity_times_mean_free_path_along_best_axis_1e-16_ohm_m2": 12.0, "resistivity_times_mean_free_path_along_worst_axis_1e-16_ohm_m2": 13.8}, "ground_state": {"method": "r²SCAN", "program": "dft", "energy_above_hull_meV_per_atom": 0, "magnetic_order": "none"}, "notes_on_the_results": {"notes": ["The plasma frequency is 6.34 eV along b, 6.30 at 14° from the normal to the ab plane and 6.06 at 14° from a, with a root mean square of 6.24. On their own k-mesh, these sums have 0.35 states per eV and atom at the Fermi level.", "The resistivity times λ is 12.0 × 10⁻¹⁶ Ω m² along b, 12.7 at 8° from the normal to the ab plane and 13.8 at 8° from a, with a harmonic mean of 12.8."]}, "run_times": {"this_property": ["r²SCAN single point with band energies, 24 runs (18 atoms, 135 k-points): from 37 s (bands at 320 k-points) to 2.5 min (bands at 918 k-points) on 16 vCPUs, summing to 32 min.", "BoltzTraP2, band interpolation and Boltzmann transport, 4 runs (18 atoms): from 5 s (8 bands, 58 irreducible k-points) to 14 s (9 bands, 1,146 irreducible k-points) on 4 vCPUs (AMD EPYC), summing to 39 s.", "BoltzTraP2, band interpolation and Boltzmann transport, 2 runs (18 atoms, 9 bands): 50 s (3,172 irreducible k-points) and 4.2 min (9,182 irreducible k-points) on 32 vCPUs (AMD EPYC).", "Together these used 11 vCPU-hours."]}}